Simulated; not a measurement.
{"material": "Pnma Sr₃SiO(100) on P-3m1 Ba₃MgNb₂O₉(11-20)", "family": "junctions of semiconductors and insulators", "design": {"substrate": "Ba3MgNb2O9", "film": "Sr3SiO", "fit": 1}, "method": "One abrupt interface between two stoichiometric slabs in vacuum, at 0 K, with the film strained to the substrate. Indices are on the axes of each space group's standard setting. Each crystal was relaxed beforehand in r²SCAN+rVV10 in VASP. The learned potential PET-MAD ranked its faces and endings, and with D3 chose the arrangement, and but for magnetic metals and some other magnets set the film's thinning and inner displacements and each slab's far face, which DFT holds as they are. r²SCAN+rVV10 in our DFT code (PAW, 480 eV, dipole correction) relaxed up to 6 Å on each side of the interface, and the same atoms of each slab alone, for up to three pairs of endings. The values are those of the pair with the highest work of separation less the cost of its two cuts, which is the potential's less what the bare slabs gain in DFT. Band edges are those of the unstrained bulk crystals in HSE06, plus any spin–orbit shift from r²SCAN in VASP, lined up by the atoms' potentials in each slab's middle, and followed to the interface along any field there.", "check_against_measurements": {"summary": "The valence offsets were compared with published measurements on 103 pairs, whatever face was measured, and the conduction offsets on 40, many of them derived from measured gaps. They were 0.91 and 0.93 eV off (root mean square). Half of the valence offsets were within 0.38 eV, but 19 missed by over 1 eV, and the worst by 3.9 eV. Sorted afterwards, those with a face that is said to be made neutral by a partly filled plane, or with a warning of a field, did no better than predicting no change, and those with a gap of over 6 eV were about 1.2 eV off. The work and the dipole are unchecked. About a fifth of the library was added after this comparison: most of its magnets, ordered alloys and semimetals, every crystal of over 24 atoms, and those with Pr, Nd or a noble gas.", "properties": {"valence offset": {"bar": "missed, with a mean error in a change of 0.92 eV, against a bar of 0.35 and 1.76 for predicting no change", "least_change_taken_as_resolved": "0.95 eV"}, "conduction offset": {"bar": "missed, with a mean error in a change of 0.70 eV, against a bar of 0.35 and 1.42 for predicting no change", "least_change_taken_as_resolved": "0.95 eV"}}}, "warnings": ["Nothing tests how far the two crystals would react in time, or whether this interface could be grown. Other faces, endings or oxygen contents can give very different values."], "caution": "Some of these results are doubtful; see the notes after them.", "substrate": {"formula": "Ba3MgNb2O9", "space_group": "P-3m1", "lattice_lengths_A": [5.762, 5.762, 7.072], "face": "(11-20)", "cells_in_the_ending": 1, "outer_planes_before_relaxing": "O₃, Ba₃MgNb₂O₃ at 1.4 Å, O₆ at 2.9 Å (the cut goes through a plane of O₆, and leaves it partly filled, with O₃)", "on_the_relaxed_bare_face": "each element's outermost atom lies at a depth of 0.0 Å for O, 1.1 Å for Ba, 1.2 Å for Nb and 1.7 Å for Mg", "hse06_gap_eV": 4.26, "r2scan_rvv10_gap_without_spin_orbit_coupling_eV": 3.29, "spin_orbit_coupling_included": true, "bare_ionisation_energy_eV": 7.1, "bare_electron_affinity_eV": 2.84}, "film": {"formula": "Sr3SiO", "space_group": "Pnma", "lattice_lengths_A": [7.107, 10.057, 7.12], "face": "(100)", "cells_in_the_ending": 1, "outer_planes_before_relaxing": "Sr₂, Sr₂Si₂O₂ at 1.6 Å", "on_the_relaxed_bare_face": "each element's outermost atom lies at a depth of 0.0 Å for Sr, 1.3 Å for O and 1.5 Å for Si", "note": "The lattice lengths are the unstrained crystal's, and the bare levels the strained film's.", "hse06_gap_eV": 0.68, "r2scan_rvv10_gap_without_spin_orbit_coupling_eV": 0.47, "spin_orbit_coupling_included": true, "bare_ionisation_energy_eV": 2.0, "bare_electron_affinity_eV": 1.31}, "fit": "1 cell of Sr₃SiO(100) on 1 of Ba₃MgNb₂O₉(11-20), with [001] along [0001], in 70.6 Å² and 175 atoms; the film is strained by −0.7% and −0.8% in the plane and +0.6% along its normal", "values": {"valence_offset_eV": 4.18, "conduction_offset_eV": 0.61, "work_of_separation_J_per_m2": 0.84, "shortest_distance_across_A": 2.43, "interface_dipole_eV": -0.92, "alignment": "staggered (type II), with the lower conduction edge in Ba₃MgNb₂O₉ and the higher valence edge in Sr₃SiO"}, "standard_errors": {"valence_offset_eV": 0.2, "conduction_offset_eV": 0.2, "interface_dipole_eV": 0.2}, "definitions": {"valence_offset_eV": "The film's valence edge less the substrate's.", "conduction_offset_eV": "The film's conduction edge less the substrate's.", "work_of_separation_J_per_m2": "The energy to part the interface into two relaxed slabs, with the film still strained.", "shortest_distance_across_A": "The shortest distance between an atom of the substrate and one of the film.", "interface_dipole_eV": "How far joining raises the film's levels against the substrate's, from where a common vacuum level puts them.", "standard_errors": "Rough allowances for tied endings, a field in a slab, charge in r²SCAN's bands or a semimetal's gap on the k-mesh. They aren't statistical, and leave out the method's own error."}, "search": ["the learned potential PET-MAD, with D3's dispersion, relaxed 32 placings, and has a work of separation of 0.90 J/m² for this one", "Ba₃MgNb₂O₉ ends, before relaxing and in one cell of its face, in O₃, Ba₃MgNb₂O₃ at 1.4 Å, O₆ at 2.9 Å (the cut goes through a plane of O₆, and leaves it partly filled, with O₃)", "Sr₃SiO ends, before relaxing and in one cell of its face, in Sr₂, Sr₂Si₂O₂ at 1.6 Å"], "other_endings": [], "bonding": "shortest distance across 2.43 Å (Sr–O, the film's atom first); contacts within 1.17 times their covalent radii and 0.7 Å of both atoms' shortest: Sr–O 8.5 per nm² at 2.43–3.00 Å, Sr–Ba 1.4 per nm² at 4.62 Å", "structure": {"cell_A": [[7.072, 0.0, 0.0], [0.0, 9.98, 0.0], [0.0, 0.0, 60.48]], "symbols": "O O O Ba Ba Ba Mg Nb Nb O O O O O O O O O Ba Ba Ba Mg Nb Nb O O O O O O O O O Ba Ba Ba Mg Nb Nb O O O O O O O O O Ba Ba Ba Mg Nb Nb O O O O O O O O O Ba Ba Ba Mg Nb Nb O O O O O O O O O Ba Ba Ba Mg Nb Nb O O O O O O O O O Ba Ba Ba Mg Nb Nb O O O O O O Sr Sr Si Sr O O Sr Si Sr Sr Sr Sr Si Sr O O Sr Si Sr Sr Sr Sr Si Sr O O Sr Si Sr Sr Sr Sr Si Sr O O Sr Si Sr Sr Sr Sr Si Sr O O Sr Si Sr Sr Sr Sr Si Sr O O Sr Si Sr Sr Sr Sr Si Sr O O Sr Si Sr Sr", "substrate_atoms": 105, "positions_from_the_learned_potential_A": [[0.17, 2.38, 7.73], [2.36, 5.95, 7.52], [4.81, 4.14, 7.44], [0.02, 0.08, 8.92], [4.77, 6.4, 8.78], [2.38, 3.41, 8.45], [3.49, 9.96, 9.1], [1.4, 6.6, 8.9], [5.79, 3.18, 8.62], [0.07, 5.15, 8.85], [2.2, 8.44, 8.73], [4.67, 1.57, 8.71], [4.8, 4.1, 10.17], [2.43, 5.94, 10.28], [7.03, 7.56, 10.15], [7.0, 2.43, 10.39], [2.25, 0.91, 10.24], [4.77, 9.07, 10.24], [7.04, 4.96, 11.65], [4.7, 1.73, 11.69], [2.36, 8.35, 11.78], [3.59, 4.96, 11.68], [1.24, 1.74, 11.68], [5.83, 8.31, 11.69], [0.0, 9.94, 11.7], [2.3, 3.31, 11.7], [4.8, 6.69, 11.71], [4.76, 9.13, 13.1], [2.31, 0.85, 13.1], [0.0, 2.49, 13.13], [0.0, 7.48, 13.13], [2.31, 5.84, 13.17], [4.76, 4.14, 13.17], [0.0, 9.98, 14.58], [4.72, 6.65, 14.58], [2.36, 3.33, 14.58], [3.54, 9.98, 14.58], [1.27, 6.65, 14.58], [5.8, 3.33, 14.58], [0.0, 4.99, 14.58], [2.31, 8.27, 14.58], [4.76, 1.71, 14.58], [4.76, 4.14, 15.98], [2.31, 5.84, 15.98], [0.0, 7.48, 16.02], [0.0, 2.49, 16.02], [2.31, 0.85, 16.05], [4.76, 9.13, 16.05], [0.0, 4.99, 17.46], [4.72, 1.66, 17.46], [2.36, 8.32, 17.46], [3.54, 4.99, 17.46], [1.27, 1.66, 17.46], [5.8, 8.32, 17.46], [0.0, 9.98, 17.46], [2.31, 3.28, 17.46], [4.76, 6.7, 17.46], [4.76, 9.13, 18.86], [2.31, 0.85, 18.86], [0.0, 2.49, 18.9], [0.0, 7.48, 18.9], [2.31, 5.84, 18.94], [4.76, 4.14, 18.94], [0.0, 9.98, 20.34], [4.72, 6.65, 20.34], [2.36, 3.33, 20.34], [3.54, 9.98, 20.34], [1.27, 6.65, 20.34], [5.8, 3.33, 20.34], [0.0, 4.99, 20.34], [2.31, 8.27, 20.34], [4.76, 1.71, 20.34], [4.76, 4.14, 21.74], [2.31, 5.84, 21.74], [0.0, 7.48, 21.78], [0.0, 2.49, 21.78], [2.31, 0.85, 21.82], [4.76, 9.13, 21.82], [7.05, 4.96, 23.17], [4.7, 1.71, 23.2], [2.37, 8.34, 23.12], [3.56, 4.96, 23.17], [1.24, 1.71, 23.21], [5.86, 8.33, 23.17], [0.01, 9.95, 23.23], [2.3, 3.29, 23.25], [4.79, 6.7, 23.24], [4.81, 9.1, 24.68], [2.26, 0.9, 24.7], [6.99, 2.44, 24.59], [7.04, 7.52, 24.74], [2.37, 5.86, 24.57], [4.74, 4.1, 24.77], [0.03, 0.07, 26.04], [4.78, 6.55, 25.87], [2.38, 3.37, 26.26], [3.51, 9.92, 25.89], [1.37, 6.59, 25.95], [5.86, 3.28, 26.24], [0.02, 5.08, 26.03], [2.24, 8.33, 26.03], [4.67, 1.61, 26.35], [4.96, 4.17, 27.63], [2.39, 5.86, 27.32], [0.15, 2.5, 27.32], [1.58, 1.1, 53.04], [1.58, 6.21, 53.04], [2.62, 3.65, 51.59], [5.98, 8.65, 52.02], [6.54, 1.1, 51.76], [6.54, 6.21, 51.76], [6.4, 3.66, 51.76], [2.72, 8.65, 51.47], [4.38, 1.32, 50.26], [4.38, 5.99, 50.26], [0.8, 0.91, 49.69], [0.8, 6.4, 49.69], [6.28, 3.66, 48.34], [3.2, 8.65, 48.18], [2.83, 1.15, 48.17], [2.83, 6.16, 48.17], [2.48, 3.66, 48.2], [6.35, 8.65, 47.99], [4.77, 1.46, 46.59], [4.76, 5.85, 46.58], [1.23, 0.87, 46.23], [1.23, 6.45, 46.23], [2.85, 3.66, 44.75], [5.96, 8.65, 44.67], [6.36, 1.16, 44.62], [6.36, 6.15, 44.62], [6.76, 3.66, 44.57], [2.79, 8.65, 44.49], [4.41, 1.46, 43.01], [4.41, 5.86, 43.01], [0.88, 0.87, 42.66], [0.88, 6.45, 42.66], [6.33, 3.66, 41.18], [3.22, 8.65, 41.09], [2.82, 1.16, 41.05], [2.82, 6.15, 41.05], [2.42, 3.66, 41.0], [6.39, 8.65, 40.92], [4.77, 1.46, 39.44], [4.76, 5.85, 39.43], [1.23, 0.87, 39.08], [1.23, 6.45, 39.08], [2.85, 3.66, 37.6], [5.96, 8.65, 37.52], [6.36, 1.16, 37.47], [6.36, 6.15, 37.47], [6.76, 3.66, 37.42], [2.79, 8.65, 37.34], [4.41, 1.46, 35.86], [4.41, 5.86, 35.86], [0.88, 0.87, 35.51], [0.88, 6.45, 35.51], [6.35, 3.65, 34.24], [3.16, 8.66, 33.76], [2.82, 1.18, 33.95], [2.82, 6.14, 33.93], [2.39, 3.65, 33.91], [6.41, 8.63, 33.81], [4.86, 1.54, 32.37], [4.89, 5.75, 32.41], [1.26, 1.06, 31.72], [1.25, 6.29, 31.77], [2.82, 3.62, 30.73], [6.2, 8.61, 30.41], [6.23, 1.28, 30.36], [6.22, 6.07, 30.39], [6.87, 3.71, 29.59], [2.99, 8.75, 30.33], [4.3, 1.46, 28.99], [3.98, 5.9, 29.17]], "relaxed_positions_A": [[0.17, 2.38, 7.73], [2.36, 5.95, 7.52], [4.81, 4.14, 7.44], [0.02, 0.08, 8.92], [4.77, 6.4, 8.78], [2.38, 3.41, 8.45], [3.49, 9.96, 9.1], [1.4, 6.6, 8.9], [5.79, 3.18, 8.62], [0.07, 5.15, 8.85], [2.2, 8.44, 8.73], [4.67, 1.57, 8.71], [4.8, 4.1, 10.17], [2.43, 5.94, 10.28], [7.03, 7.56, 10.15], [7.0, 2.43, 10.39], [2.25, 0.91, 10.24], [4.77, 9.07, 10.24], [7.04, 4.96, 11.65], [4.7, 1.73, 11.69], [2.36, 8.35, 11.78], [3.59, 4.96, 11.68], [1.24, 1.74, 11.68], [5.83, 8.31, 11.69], [0.0, 9.94, 11.7], [2.3, 3.31, 11.7], [4.8, 6.69, 11.71], [4.76, 9.13, 13.1], [2.31, 0.85, 13.1], [0.0, 2.49, 13.13], [0.0, 7.48, 13.13], [2.31, 5.84, 13.17], [4.76, 4.14, 13.17], [0.0, 9.98, 14.58], [4.72, 6.65, 14.58], [2.36, 3.33, 14.58], [3.54, 9.98, 14.58], [1.27, 6.65, 14.58], [5.8, 3.33, 14.58], [0.0, 4.99, 14.58], [2.31, 8.27, 14.58], [4.76, 1.71, 14.58], [4.76, 4.14, 15.98], [2.31, 5.84, 15.98], [0.0, 7.48, 16.02], [0.0, 2.49, 16.02], [2.31, 0.85, 16.05], [4.76, 9.13, 16.05], [0.0, 4.99, 17.46], [4.72, 1.66, 17.46], [2.36, 8.32, 17.46], [3.54, 4.99, 17.46], [1.27, 1.66, 17.46], [5.8, 8.32, 17.46], [0.0, 9.98, 17.46], [2.31, 3.28, 17.46], [4.76, 6.7, 17.46], [4.76, 9.13, 18.86], [2.31, 0.85, 18.86], [0.0, 2.49, 18.9], [0.0, 7.48, 18.9], [2.31, 5.84, 18.94], [4.76, 4.14, 18.94], [0.0, 9.98, 20.34], [4.72, 6.65, 20.34], [2.36, 3.33, 20.34], [3.54, 9.98, 20.34], [1.27, 6.65, 20.34], [5.8, 3.33, 20.34], [0.0, 4.99, 20.34], [2.31, 8.27, 20.34], [4.76, 1.71, 20.34], [4.76, 4.14, 21.74], [2.31, 5.84, 21.74], [0.0, 7.48, 21.78], [0.0, 2.49, 21.78], [2.31, 0.85, 21.82], [4.76, 9.13, 21.82], [7.06, 4.97, 23.23], [4.71, 1.7, 23.23], [2.37, 8.33, 23.15], [3.55, 4.97, 23.19], [1.23, 1.7, 23.22], [5.86, 8.32, 23.21], [0.01, 9.97, 23.22], [2.3, 3.29, 23.23], [4.78, 6.69, 23.23], [4.8, 9.13, 24.67], [2.27, 0.91, 24.7], [7.01, 2.45, 24.58], [7.05, 7.53, 24.67], [2.3, 5.89, 24.57], [4.73, 4.1, 24.79], [0.03, 0.07, 26.09], [4.78, 6.56, 25.91], [2.36, 3.38, 26.15], [3.52, 9.93, 25.9], [1.37, 6.62, 26.03], [5.85, 3.29, 26.26], [0.01, 5.07, 26.04], [2.22, 8.35, 26.04], [4.67, 1.63, 26.36], [4.99, 4.13, 27.7], [2.44, 5.83, 27.3], [0.16, 2.5, 27.3], [1.58, 1.08, 53.09], [1.58, 6.2, 53.09], [2.62, 3.63, 51.64], [5.98, 8.63, 52.08], [6.54, 1.08, 51.81], [6.54, 6.19, 51.81], [6.4, 3.64, 51.81], [2.72, 8.63, 51.52], [4.38, 1.3, 50.32], [4.38, 5.97, 50.32], [0.8, 0.89, 49.74], [0.8, 6.38, 49.74], [6.27, 3.64, 48.39], [3.2, 8.63, 48.24], [2.83, 1.13, 48.22], [2.83, 6.14, 48.22], [2.48, 3.64, 48.26], [6.35, 8.63, 48.04], [4.76, 1.44, 46.64], [4.76, 5.84, 46.63], [1.23, 0.85, 46.29], [1.23, 6.43, 46.28], [2.85, 3.64, 44.8], [5.96, 8.63, 44.72], [6.36, 1.15, 44.67], [6.35, 6.13, 44.67], [6.76, 3.64, 44.62], [2.79, 8.63, 44.54], [4.41, 1.44, 43.06], [4.41, 5.84, 43.06], [0.88, 0.85, 42.71], [0.88, 6.43, 42.71], [6.32, 3.64, 41.23], [3.22, 8.63, 41.15], [2.82, 1.14, 41.1], [2.82, 6.13, 41.1], [2.42, 3.64, 41.05], [6.39, 8.63, 40.97], [4.76, 1.44, 39.49], [4.76, 5.84, 39.49], [1.23, 0.85, 39.14], [1.23, 6.43, 39.13], [2.85, 3.64, 37.65], [5.96, 8.63, 37.57], [6.36, 1.15, 37.52], [6.35, 6.13, 37.53], [6.76, 3.64, 37.47], [2.79, 8.63, 37.39], [4.41, 1.44, 35.92], [4.41, 5.84, 35.91], [0.88, 0.85, 35.56], [0.88, 6.43, 35.56], [6.34, 3.63, 34.28], [3.16, 8.64, 33.85], [2.81, 1.14, 33.99], [2.81, 6.13, 33.98], [2.42, 3.63, 34.02], [6.41, 8.63, 33.77], [4.84, 1.51, 32.39], [4.87, 5.74, 32.44], [1.21, 1.07, 31.8], [1.21, 6.24, 31.87], [2.82, 3.61, 30.85], [6.23, 8.59, 30.38], [6.22, 1.3, 30.39], [6.22, 6.04, 30.46], [6.92, 3.7, 29.58], [2.99, 8.75, 30.34], [4.3, 1.52, 28.99], [3.95, 5.85, 29.21]], "largest_force_eV_per_A": 0.045}, "notes_on_the_results": {"warnings": ["Ba₃MgNb₂O₉'s bare levels, and so the dipole, are those of its partly filled plane, and may be far from a real surface's. So may the line-up, where the crystals hardly bond.", "In r²SCAN's narrower gaps the two crystals' bands overlap, so charge that passes between them may make the offsets too small."]}, "run_times": ["structure search with the learned potential PET-MAD and D3 (175 atoms): 638 s on 16 vCPUs (AMD EPYC).", "r²SCAN+rVV10 potentials and edges of a bulk crystal in our DFT code, 2 runs (15 to 20 atoms): 8 s each on 16 vCPUs (AMD EPYC).", "HSE06 band edges of a bulk crystal in our DFT code (15 atoms): 10 s on 16 vCPUs (AMD EPYC).", "HSE06 band edges of a bulk crystal in our DFT code (20 atoms): 11 s on 60 vCPUs (AMD EPYC).", "r²SCAN+rVV10 relaxation of a slab in our DFT code, 3 runs (70 to 175 atoms): 52 to 1,324 s each on 16 vCPUs (AMD EPYC, Intel Xeon).", "r²SCAN+rVV10 single point of a slab in our DFT code, 2 runs (105 to 175 atoms): 110 to 273 s each on 16 vCPUs (Intel Xeon).", "r²SCAN+rVV10 single point of a slab in our DFT code (70 atoms): 465 s on 16 vCPUs (Intel Xeon)."]}